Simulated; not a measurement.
{"formula": "CsLu5Se8", "space_group": "C2/m", "property": "Bader charges", "method": {"name": "r²SCAN+rVV10, with Bader's analysis of the density", "program": "our DFT code", "known_error": "In our tests on over 100 crystals, our DFT code's and VASP's mean charges of an element differed by 0.01 e in the median, and by about 0.3 e at most, in perchlorates, where our DFT code's match a calculation with all the electrons."}, "notes": ["Sites are numbered by element in the order of the structure's list, and are given only where an element's atoms differ by 0.05 e or more.", "A Bader charge is not an oxidation state: in a salt it's usually smaller, and in an alloy it also counts how the atoms share the space.", "Our own script averages the atoms' charges, and gives any maximum of the density on a bond between two like atoms of a non-metal or metalloid to those atoms.", "The remaining notes are on the crystal's structure and ground state.", "The gap in r²SCAN+rVV10 is typically 20 to 30% too narrow, by our tests."], "structure": {"cell": {"a": 20.547, "b": 4.019, "c": 9.859, "beta": 103.79}, "sites": [["Cs", "2a", 0, 0, 0], ["Lu", "2d", 0, 0.5, 0.5], ["Lu", "4i", 0.1564, 0, 0.4615], ["Lu", "4i", 0.2031, 0, 0.8439], ["Se", "4i", 0.0766, 0, 0.6558], ["Se", "4i", 0.2678, 0, 0.3477], ["Se", "4i", 0.3329, 0, 0.0019], ["Se", "4i", 0.4162, 0, 0.6863]], "relaxed_in": "r²SCAN+rVV10", "starting_structure": "a guess, made by putting other elements into a known structure and scaling its cell"}, "values": {"mean_charges_e": {"Cs": 0.84, "Lu": 1.9, "Se": -1.29}, "charges_of_unlike_sites_e": {"Se1": -1.3, "Se2": -1.34, "Se3": -1.26, "Se4": -1.27}, "mean_basin_volumes_Å3": {"Cs": 39.0, "Lu": 14.5, "Se": 35.5}}, "ground_state": {"method": "r²SCAN+rVV10", "program": "our DFT code", "energy_above_hull_meV_per_atom": 4, "magnetic_order": "none"}, "run_times": {"this_property": ["Our DFT code, r²SCAN+rVV10 single point with Bader charges (14 atoms, 108 k-points): 35 s on 16 vCPUs (Intel Xeon)."]}}